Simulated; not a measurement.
{"material": "P-6m2 ZrTe(10-10) on Cmm2 V₂MoO₈(010)", "family": "metals on semiconductors and insulators", "design": {"substrate": "V2MoO8", "film": "ZrTe", "fit": 1}, "method": "One abrupt interface between two stoichiometric slabs in vacuum, at 0 K, with the film strained to the substrate. Indices are on the axes of each space group's standard setting. Each crystal was relaxed beforehand in r²SCAN+rVV10 in VASP. The learned potential PET-MAD ranked its faces and endings, and with D3 chose the arrangement, and but for magnetic metals and some other magnets set the film's thinning and inner displacements and each slab's far face, which DFT holds as they are. r²SCAN+rVV10 in our DFT code (PAW, 480 eV, dipole correction) relaxed up to 6 Å on each side of the interface, and the same atoms of each slab alone, for up to three pairs of endings. The values are those of the pair with the highest work of separation less the cost of its two cuts, which is the potential's less what the bare slabs gain in DFT. Band edges are those of the unstrained bulk crystals in HSE06, plus any spin–orbit shift from r²SCAN in VASP, lined up by the atoms' potentials in each slab's middle, and followed to the interface along any field there.", "check_against_measurements": {"summary": "The barriers were compared with published measurements on 249 pairs, whatever face was measured and with a pair's two barriers related by its measured gap, and were 0.45 eV off for electrons and 0.53 for holes (root mean square), with the largest misses on wide gaps. Their differences between two substrates under one metal beat predicting none, though for electrons only narrowly without the gaps of over 5 eV, but those between two metals on one substrate didn't: they were 0.44 eV off against 0.38, though 70% of those measured at 0.2 eV or more had the right sign. The works were compared with those of 62 pairs, mostly from liquid drops on ceramics or glass and then raised by 28% (the median by which the solid metals' calculated surface energies exceed their liquids' measured surface tensions), and were 0.76 J/m² too high on average, most of all on nitrides, SiC and diamond, and their differences were worse than predicting none (1.04 against 0.54 J/m²). The dipole is unchecked. Where two metals' barriers were calculated to differ by 0.65 eV or more, the measured difference was typically a third of that, so a ranking of metals is the calculation's, and may not hold in real contacts. The 25 electron barriers that were calculated at 0.6 eV or less, with 1.5 eV or more for holes, were 0.5 eV too low on average. About a fifth of the library was added after this comparison: most of its magnets, ordered alloys and semimetals, every crystal of over 24 atoms, and those with Pr, Nd or a noble gas. Eleven electron barriers with those metals, seven of them Cr's, were then 0.77 eV off, or 0.43 without Cr on BN, which was 2.2 eV too low. Three more were stopped unfinished.", "properties": {"electron barrier": {"bar": "missed, with an error in a change of substrate of 0.63 eV, against a bar of 0.40 and 1.31 for predicting no change", "least_change_taken_as_resolved": "0.65 eV"}, "hole barrier": {"bar": "missed, with an error in a change of substrate of 0.80 eV, against a bar of 0.40 and 1.71 for predicting no change", "least_change_taken_as_resolved": "0.8 eV"}}, "failed": {"a barrier's change between two metals on one substrate": "an error of 0.44 eV, against a bar of 0.40 and 0.38 for predicting no change", "work of separation": "an error in a change of 1.04 J/m², against a bar of 0.45 and 0.54 for predicting no change"}}, "known_limit": "Against measurements of liquid metals on crystals with a gap, this method's works of separation did worse than predicting no change. They are those of ideal, clean faces, and can be many times the measured ones, above all on diamond, SiC and nitrides. Our DFT code often warns that a k-mesh, which is shifted off Γ, lacks the crystal's symmetry. For 107 bulk crystals with that warning, the HSE06 gaps were within 0.1 eV of VASP's. Its effect on the slabs is untested.", "warnings": ["Nothing tests how far the two crystals would react in time, or whether this interface could be grown. Other faces, endings or oxygen contents can give very different values."], "caution": "Some of these results are doubtful; see the notes after them.", "substrate": {"formula": "V2MoO8", "space_group": "Cmm2", "lattice_lengths_A": [3.654, 19.198, 3.999], "face": "(010)", "cells_in_the_ending": 1, "outer_planes_before_relaxing": "O, VO at 0.4 Å, O at 2.1 Å", "on_the_relaxed_bare_face": "each element's outermost atom lies at a depth of 0.0 Å for O, 0.4 Å for V and 4.0 Å for Mo", "hse06_gap_eV": 1.95, "r2scan_rvv10_gap_without_spin_orbit_coupling_eV": 1.01, "spin_orbit_coupling_included": true, "bare_ionisation_energy_eV": 8.07, "bare_electron_affinity_eV": 6.12}, "film": {"formula": "ZrTe", "space_group": "P-6m2", "lattice_lengths_A": [3.785, 3.785, 3.873], "face": "(10-10)", "cells_in_the_ending": 1, "outer_planes_before_relaxing": "Te, Zr at 1.1 Å", "on_the_relaxed_bare_face": "each element's outermost atom lies at a depth of 0.0 Å for Te and 1.3 Å for Zr", "note": "The lattice lengths are the unstrained crystal's, and the bare levels the strained film's.", "bare_work_function_eV": 4.67}, "fit": "1 cell of ZrTe(10-10) on 1 of V₂MoO₈(010), with [1-210] along [100], in 14.6 Å² and 41 atoms; the film is strained by +3.2% and −3.5% in the plane and −0.4% along its normal", "values": {"electron_barrier_eV": 0.04, "hole_barrier_eV": 1.91, "work_of_separation_J_per_m2": 0.48, "shortest_distance_across_A": 3.19, "interface_dipole_eV": -1.49}, "standard_errors": {"electron_barrier_eV": 0.2, "hole_barrier_eV": 0.2, "interface_dipole_eV": 0.2}, "definitions": {"electron_barrier_eV": "The substrate's conduction edge less the Fermi level.", "hole_barrier_eV": "The Fermi level less the substrate's valence edge.", "work_of_separation_J_per_m2": "The energy to part the interface into two relaxed slabs, with the film still strained.", "shortest_distance_across_A": "The shortest distance between an atom of the substrate and one of the film.", "interface_dipole_eV": "How far joining raises the film's levels against the substrate's, from where a common vacuum level puts them.", "standard_errors": "Rough allowances for tied endings, a field in a slab, charge in r²SCAN's bands or a semimetal's gap on the k-mesh. They aren't statistical, and leave out the method's own error."}, "search": ["the learned potential PET-MAD, with D3's dispersion, relaxed 32 placings, and has a work of separation of 0.47 J/m² for this one", "V₂MoO₈ ends, before relaxing and in one cell of its face, in O, VO at 0.4 Å, O at 2.1 Å", "ZrTe ends, before relaxing and in one cell of its face, in Te, Zr at 1.1 Å"], "other_endings": [], "bonding": "shortest distance across 3.19 Å (Te–V, the film's atom first); contacts within 1.17 times their covalent radii and 0.7 Å of both atoms' shortest: Te–V 6.8 per nm² at 3.19 Å", "structure": {"cell_A": [[3.654, 0.0, 0.0], [0.0, 3.999, 0.0], [0.0, 0.0, 53.76]], "symbols": "O V O O Mo O O O O V O O V O O Mo O O O O V O O V O O Mo O O O O V O Zr Te Zr Te Zr Te Zr Te", "substrate_atoms": 33, "positions_from_the_learned_potential_A": [[1.7, 3.45, 6.54], [0.07, 3.78, 6.95], [3.59, 1.37, 6.71], [3.65, 3.6, 8.68], [3.52, 3.91, 10.55], [3.57, 1.61, 10.55], [1.77, 3.53, 10.56], [3.65, 3.6, 12.42], [0.0, 1.58, 14.14], [0.0, 3.97, 14.15], [1.83, 3.65, 14.55], [0.0, 3.65, 16.13], [1.83, 3.97, 16.53], [1.83, 1.58, 16.54], [1.83, 3.6, 18.26], [1.83, 3.9, 20.14], [1.83, 1.6, 20.14], [0.0, 3.53, 20.14], [1.83, 3.6, 22.02], [1.83, 1.58, 23.74], [1.83, 3.97, 23.75], [0.0, 3.65, 24.15], [1.83, 3.65, 25.73], [3.65, 3.97, 26.13], [0.0, 1.58, 26.14], [0.0, 3.6, 27.86], [3.54, 3.92, 29.72], [3.58, 1.62, 29.72], [1.78, 3.54, 29.73], [3.65, 3.6, 31.6], [0.03, 1.36, 33.62], [3.56, 3.77, 33.33], [1.91, 3.42, 33.7], [0.12, 1.34, 47.22], [1.95, 3.34, 46.46], [1.96, 1.34, 44.28], [0.13, 3.34, 43.14], [0.13, 1.34, 41.0], [1.96, 3.34, 39.88], [1.95, 1.34, 37.73], [0.13, 3.34, 36.49]], "relaxed_positions_A": [[1.7, 3.45, 6.54], [0.07, 3.78, 6.95], [3.59, 1.37, 6.71], [3.65, 3.6, 8.68], [3.52, 3.91, 10.55], [3.57, 1.61, 10.55], [1.77, 3.53, 10.56], [3.65, 3.6, 12.42], [0.0, 1.58, 14.14], [0.0, 3.97, 14.15], [1.83, 3.65, 14.55], [0.0, 3.65, 16.13], [1.83, 3.97, 16.53], [1.83, 1.58, 16.54], [1.83, 3.6, 18.26], [1.83, 3.9, 20.14], [1.83, 1.6, 20.14], [0.0, 3.53, 20.14], [1.83, 3.6, 22.02], [1.83, 1.58, 23.74], [1.83, 3.97, 23.75], [0.0, 3.65, 24.15], [1.83, 3.65, 25.73], [3.65, 3.97, 26.13], [0.0, 1.58, 26.14], [0.0, 3.6, 27.86], [3.46, 3.89, 29.72], [3.5, 1.59, 29.74], [1.73, 3.5, 29.71], [3.66, 3.59, 31.59], [0.04, 1.36, 33.59], [3.57, 3.77, 33.33], [1.92, 3.43, 33.69], [0.13, 1.34, 47.17], [1.96, 3.34, 46.41], [1.97, 1.34, 44.22], [0.14, 3.34, 43.09], [0.14, 1.34, 40.93], [1.97, 3.34, 39.84], [1.98, 1.34, 37.71], [0.15, 3.34, 36.48]], "largest_force_eV_per_A": 0.013}, "notes_on_the_results": {"warnings": ["Alone, the slab of V₂MoO₈ has states deep in its gap, as a face that isn't fully reconstructed does. Its bare levels, the dipole and the work may therefore be far from a real surface's, and so may the line-up where the crystals hardly bond.", "The Fermi level has reached r²SCAN's own conduction band, whose carriers hold it back, so the barriers are less sure. The edges are read just behind the relaxed atoms."]}, "run_times": ["structure search with the learned potential PET-MAD and D3 (41 atoms): 138 s on 16 vCPUs (AMD EPYC).", "r²SCAN+rVV10 potentials and edges of a bulk crystal in our DFT code (11 atoms): 14 s on 16 vCPUs (Intel Xeon).", "HSE06 band edges of a bulk crystal in our DFT code (11 atoms): 19 s on 16 vCPUs (Intel Xeon).", "r²SCAN+rVV10 relaxation of a slab in our DFT code, 3 runs (8 to 41 atoms): 19 to 69 s each on 16 vCPUs (AMD EPYC, Intel Xeon).", "r²SCAN+rVV10 single point of a slab in our DFT code, 3 runs (8 to 41 atoms): 12 to 94 s each on 16 vCPUs (AMD EPYC)."]}